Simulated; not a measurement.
{"capacitor": "A film of polar (Pca2₁) Hf₀.₅Zr₀.₅O₂ (001), 8 cation planes thick, at the polar bulk's lattice, between Mo(110) electrodes, polarised upwards, with one O vacancy between cation planes 5 and 6, on a site that is fourfold in the bulk", "model": "It's a periodic stack at 0 K, which starts as one domain with abrupt, coherent interfaces, though the search may move their outermost anions. One slab of the electrode joins the film's top to the next image's bottom, which shorts the capacitor. The cell's area is 79.2 Å², each plane has 6 of the film's cations, and the electrodes are strained onto it. The alloy is one ordered arrangement, with the same composition in every layer, so its gap can differ from a random alloy's. Unless a change is named, the film starts stoichiometric, with each face ending in half of a plane of O, one for each outermost cation. Polarisation is counted from the cubic fluorite's, with every O kept between its two planes of cations.", "method": "Plane-wave PAW DFT in VASP 6.6.1 at 520 eV, with 2 irreducible k-points, Gaussian smearing of 0.15 eV and no spin. For each face the learned potential PET-MAD proposed structures, from a basin-hopping search of the registry and the outermost atoms' places, at one orientation of the electrode. Where it found several low ones, they were ranked by three DFT steps each, in a film of 6 cation planes whose middle was held as in the bulk. The whole stack's atoms and its third cell vector were then relaxed in r²SCAN+rVV10, with PET-MAD proposing the steps. Every other method is a single point on that structure. In that relaxed stack PET-MAD tried 6 anions to take. After three DFT steps its best starts had 0.32 eV, 0.12 eV and 0.00 eV (from the unrelaxed site) over the one that was relaxed in r²SCAN+rVV10, as a neutral cell. The defect repeats every 79 Å² (1.3×10¹⁴ cm⁻²), with its nearest image 5.2 Å away. A defect can trade electrons with the electrodes, and a charged one is then a sheet of charge, which can cost more than a dilute one would. The O goes to O₂ at 0 K, with no zero-point energy or correction of the molecule's binding. Where atoms took each other's sites, the defect is given where it ended. The emptied site is carried with the cation planes beside it. The bands' shifts are those of the electrostatic potential at the cations. A barrier is the distance from the Fermi level to the film's band edge, extrapolated to its outermost cations along the straight line of the electrostatic potential at its middle's atoms, whose slope is the field. In a polar (001) fluorite that line is fitted with a tail from each face, which falls to 31% a plane, so its field is the one that the middle would have without the faces' distortions. r²SCAN+rVV10's edges are those of a crystal that repeats the film's middle, on a Γ-centred mesh and without spin–orbit coupling. A layer's offset is null where it lacks a fifth or more of the bulk's anions.", "known_errors": "These energies have no measured values to be checked against. Faces of nearly the same energy can have very different barriers, and the search can miss a lower one. Between HfO₂, Hf₀.₅Zr₀.₅O₂ and ZrO₂ on one electrode, beyond the usual shift between those films, 30% of the barriers differed by over 0.25 eV (14% of their mean), and the worst by 2.5 eV, which can reverse the change on switching. So such a difference may come from the face that was found, and not from the film or electrode.", "numerical_checks": "The relaxation took 7 DFT points, and left a largest force of 0.029 eV/Å. A single point with spin ended with no moment over 0.05 µB.", "the_film's_bulk": {"lattice": "stress-free", "atoms_in_its_cell": 12, "that_cell's_r²SCAN+rVV10_edges_A": [5.245, 5.035, 5.057], "angles_deg": [90.0, 90.0, 90.0], "gaps_eV": {"r²SCAN+rVV10": 4.59, "PBEsol": 4.03, "LDA": 3.97, "RPBE": 4.14, "TASK": 5.33, "HSE06": 5.75}, "the_polar_phase's_r²SCAN+rVV10_polarisation_across_the_film_uC_per_cm2": 54.7, "its_PBEsol_optical_permittivity": 5.22}, "the_electrodes": {"crystal": "bcc Mo", "face": "Mo(110)", "r²SCAN+rVV10_bulk_a_b_c_A": [3.14, 3.14, 3.14], "principal_strains_to_fit_the_film_percent": [2.6, 0.7], "atomic_planes": 5, "atoms_in_its_first_plane": {"Mo": 11}}, "energy_to_make_it_eV": {"r²SCAN+rVV10": 6.49, "PBEsol": 5.99, "LDA": 6.44, "RPBE": 5.5, "the_methods_agree_in_sign": "yes", "PBEsol_on_a_finer_k-mesh": 6.0}, "without_the_defect": {"outcome": "It stays polar, with 98% of the bulk's polarisation across its middle.", "r²SCAN+rVV10_barriers_at_the_bottom_and_top_eV": {"for_electrons": [1.57, 1.49], "for_holes": [3.03, 3.11]}, "r²SCAN+rVV10_upward_field_MV_per_cm": -0.4}, "r²SCAN+rVV10_surroundings": {"the_emptied_site": {"height_above_the_bottom_cation_plane_A": 11.35, "its_nearest_atoms_before_A": "Zr 2.14; Zr 2.15; Hf 2.21; Hf 2.23; O 2.51; O 2.52; O 2.54; O 2.62", "and_after_A": "Zr 2.10; Zr 2.13; Hf 2.21; Hf 2.29; O 2.36; O 2.43; O 2.50; O 2.56"}, "electrons_that_the_electrode's_own_atoms_gain_at_the_bottom_and_top_by_Bader": [0.0, 0.0], "cation_planes_from_the_bottom": {"height_A": [0.0, 2.5, 5.04, 7.57, 10.09, 12.61, 15.12, 17.61], "cations'_offset_above_their_layer's_anions_A": [null, 0.27, 0.28, 0.28, 0.28, 0.29, 0.28, null], "that_offset_in_the_bulk_A": [0.29, 0.29, 0.29, 0.29, 0.29, 0.29, 0.29, 0.29], "states_at_the_Fermi_level_per_eV_and_cation": [0.097, 0.0057, 0.00032, 9.4e-05, 0.0013, 0.0016, 0.0085, 0.16], "cations'_mean_Bader_charge_e": [2.45, 2.67, 2.67, 2.67, 2.54, 2.59, 2.66, 2.27], "that_offset_without_the_defect_A": [null, 0.27, 0.28, 0.28, 0.29, 0.29, 0.28, null], "the_defect's_shift_of_the_bands_against_the_Fermi_level_eV": [0.0, 0.0, 0.0, 0.0, 0.09, 0.11, 0.01, 0.01]}}, "r²SCAN+rVV10_structure": {"formula": "O95Hf24Zr24Mo55", "cell_A": [[5.245, 0.0, 0.0], [0.005, 15.105, 0.0], [1.471, 2.596, 31.633]], "only_these_atoms_are_printed": "those within 4.5 Å of the defect", "the_emptied_site_x_y_z_A": [1.41, 14.05, 11.35], "atoms_x_y_z_A": "Zr 2.80 15.05 7.59; Hf 0.19 12.70 7.61; O 1.94 1.67 8.21; O 4.59 0.92 8.22; O 1.93 11.71 8.28; O 3.89 13.67 8.82; O 1.25 14.06 8.93; Hf 5.07 15.07 10.06; Zr 2.45 2.63 10.07; Zr 2.53 12.69 10.15; O 3.24 0.85 10.66; O 0.68 1.63 10.77; O 0.75 11.69 10.83; O 3.42 11.00 10.91; O 4.12 13.69 11.34; Zr 2.79 15.05 12.57; Hf 0.21 12.67 12.59; Hf 0.19 2.63 12.61; O 4.61 0.88 13.16; O 1.98 1.71 13.19; O 1.93 11.65 13.32; O 4.47 11.10 13.65; O 1.26 14.07 13.71; O 3.90 13.67 13.83; Hf 5.10 15.05 15.02; Zr 2.68 12.57 15.08"}, "run_times": ["r²SCAN+rVV10 relaxation of the film's bulk crystal in VASP (12 atoms): 974 s on 32 vCPUs (AMD EPYC).", "r²SCAN+rVV10, PBEsol, LDA, RPBE, TASK band edges of the film's bulk crystal in VASP (12 atoms): 110 s on 32 vCPUs (AMD EPYC).", "HSE06 band edges of the film's bulk crystal in VASP (12 atoms): 2,856 s on 32 vCPUs (AMD EPYC).", "r²SCAN+rVV10 Berry phases and PBEsol optical permittivity of the film's bulk crystal in VASP (12 atoms): 1,084 s on 32 vCPUs (AMD EPYC).", "r²SCAN+rVV10 relaxation of an electrode's bulk crystal in VASP (2 atoms): 164 s on 16 vCPUs (AMD EPYC).", "r²SCAN+rVV10 relaxation and single points of a molecule in VASP (2 atoms): 313 s on 16 vCPUs (AMD EPYC).", "search for an interface's structure with the learned potential PET-MAD, 2 runs (127 atoms): 973 to 1,125 s each on 32 vCPUs (AMD EPYC).", "first relaxation of a capacitor with the learned potential PET-MAD, 8 runs (163 to 199 atoms): 22 to 30 s each on 8 vCPUs (AMD EPYC).", "r²SCAN+rVV10 relaxation of a capacitor in VASP, with steps from PET-MAD, 12 runs (163 to 199 atoms): 1,521 to 5,478 s each on 32 vCPUs (AMD EPYC, Intel Xeon).", "search for a defect's site with the learned potential PET-MAD (199 atoms): 87 s on 32 vCPUs (Intel Xeon).", "r²SCAN+rVV10 single point of a capacitor in VASP, with Bader charges by critic2, 2 runs (198 to 199 atoms): 1,525 to 2,092 s each on 32 vCPUs (AMD EPYC, Intel Xeon).", "PBEsol, LDA, RPBE single points of a capacitor in VASP, 2 runs (198 to 199 atoms): 2,089 to 2,153 s each on 32 vCPUs (AMD EPYC).", "PBEsol single point of a capacitor in VASP, 2 runs (198 to 199 atoms): 1,332 to 1,729 s each on 32 vCPUs (AMD EPYC).", "r²SCAN+rVV10 single point of a capacitor with spin in VASP, 2 runs (198 to 199 atoms): 4,513 to 4,545 s each on 32 vCPUs (AMD EPYC).", "TASK single point of a capacitor in VASP (199 atoms): 3,344 s on 32 vCPUs (AMD EPYC).", "r²SCAN+rVV10 band edges and Berry phase of a crystal that repeats the film's middle in VASP (12 atoms): 83 s on 32 vCPUs (AMD EPYC)."]}